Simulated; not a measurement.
{"material": "Pnma SrSnO₃(010) on Cmce LaOS(201)", "family": "junctions of semiconductors and insulators", "design": {"substrate": "LaOS", "film": "SrSnO3", "fit": 1}, "method": "One abrupt interface between two stoichiometric slabs in vacuum, at 0 K, with the film strained to the substrate. Indices are on the axes of each space group's standard setting. Each crystal was relaxed beforehand in r²SCAN+rVV10 in VASP. The learned potential PET-MAD ranked its faces and endings, and with D3 chose the arrangement, and but for magnetic metals and some other magnets set the film's thinning and inner displacements and each slab's far face, which DFT holds as they are. r²SCAN+rVV10 in our DFT code (PAW, 480 eV, dipole correction) relaxed up to 6 Å on each side of the interface, and the same atoms of each slab alone, for up to three pairs of endings. The values are those of the pair with the highest work of separation less the cost of its two cuts, which is the potential's less what the bare slabs gain in DFT. Band edges are those of the unstrained bulk crystals in HSE06, plus any spin–orbit shift from r²SCAN in VASP, lined up by the atoms' potentials in each slab's middle, and followed to the interface along any field there.", "check_against_measurements": {"summary": "The valence offsets were compared with published measurements on 103 pairs, whatever face was measured, and the conduction offsets on 40, many of them derived from measured gaps. They were 0.91 and 0.93 eV off (root mean square). Half of the valence offsets were within 0.38 eV, but 19 missed by over 1 eV, and the worst by 3.9 eV. Sorted afterwards, those with a face that is said to be made neutral by a partly filled plane, or with a warning of a field, did no better than predicting no change, and those with a gap of over 6 eV were about 1.2 eV off. The work and the dipole are unchecked. About a fifth of the library was added after this comparison: most of its magnets, ordered alloys and semimetals, every crystal of over 24 atoms, and those with Pr, Nd or a noble gas.", "properties": {"valence offset": {"bar": "missed, with a mean error in a change of 0.92 eV, against a bar of 0.35 and 1.76 for predicting no change", "least_change_taken_as_resolved": "0.95 eV"}, "conduction offset": {"bar": "missed, with a mean error in a change of 0.70 eV, against a bar of 0.35 and 1.42 for predicting no change", "least_change_taken_as_resolved": "0.95 eV"}}}, "known_limit": "Our DFT code often warns that a k-mesh, which is shifted off Γ, lacks the crystal's symmetry. For 107 bulk crystals with that warning, the HSE06 gaps were within 0.1 eV of VASP's. Its effect on the slabs is untested.", "warnings": ["Nothing tests how far the two crystals would react in time, or whether this interface could be grown. Other faces, endings or oxygen contents can give very different values."], "caution": "Some of these results are doubtful; see the notes after them.", "substrate": {"formula": "LaOS", "space_group": "Cmce", "lattice_lengths_A": [13.189, 5.927, 5.923], "face": "(201)", "cells_in_the_ending": 1, "outer_planes_before_relaxing": "O, LaS at 0.4 Å, LaS at 1.8 Å, O₂ at 2.2 Å (the cut goes through a plane of O₂, and leaves it partly filled, with O)", "on_the_relaxed_bare_face": "each element's outermost atom lies at a depth of 0.0 Å for S, 0.1 Å for O and 0.4 Å for La", "hse06_gap_eV": 2.51, "r2scan_rvv10_gap_without_spin_orbit_coupling_eV": 1.82, "spin_orbit_coupling_included": true, "bare_ionisation_energy_eV": 4.65, "bare_electron_affinity_eV": 2.14}, "film": {"formula": "SrSnO3", "space_group": "Pnma", "lattice_lengths_A": [5.719, 8.081, 5.718], "face": "(010)", "cells_in_the_ending": 1, "outer_planes_before_relaxing": "Sn₂O₂, O₂ at 0.6 Å, Sr₂O₂ at 2.3 Å", "on_the_relaxed_bare_face": "each element's outermost atom lies at a depth of 0.0 Å for O, 0.2 Å for Sn and 2.0 Å for Sr", "note": "The lattice lengths are the unstrained crystal's, and the bare levels the strained film's.", "hse06_gap_eV": 3.57, "r2scan_rvv10_gap_without_spin_orbit_coupling_eV": 2.65, "spin_orbit_coupling_included": true, "bare_ionisation_energy_eV": 7.12, "bare_electron_affinity_eV": 3.54}, "fit": "3 cells of SrSnO₃(010) on 2 of LaOS(201), with [100] along [010], in 105.1 Å² and 258 atoms; the film is strained by +3.6% and +3.3% in the plane and −2.0% along its normal", "values": {"valence_offset_eV": -3.2, "conduction_offset_eV": -2.14, "work_of_separation_J_per_m2": 1.74, "shortest_distance_across_A": 1.97, "interface_dipole_eV": -0.74, "alignment": "staggered (type II), with the lower conduction edge in SrSnO₃ and the higher valence edge in LaOS"}, "standard_errors": {}, "definitions": {"valence_offset_eV": "The film's valence edge less the substrate's.", "conduction_offset_eV": "The film's conduction edge less the substrate's.", "work_of_separation_J_per_m2": "The energy to part the interface into two relaxed slabs, with the film still strained.", "shortest_distance_across_A": "The shortest distance between an atom of the substrate and one of the film.", "interface_dipole_eV": "How far joining raises the film's levels against the substrate's, from where a common vacuum level puts them."}, "search": ["the learned potential PET-MAD, with D3's dispersion, relaxed 48 placings of 2 pairs of endings, and has a work of separation of 1.85 J/m² for this one", "LaOS ends, before relaxing and in one cell of its face, in O, LaS at 0.4 Å, LaS at 1.8 Å, O₂ at 2.2 Å (the cut goes through a plane of O₂, and leaves it partly filled, with O)", "SrSnO₃ ends, before relaxing and in one cell of its face, in Sn₂O₂, O₂ at 0.6 Å, Sr₂O₂ at 2.3 Å"], "other_endings": ["in the same DFT with SrSnO₃ ending in Sr₂O₂, Sn₂O₂ at 1.9 Å, O₂ at 2.3 Å, which ranks 0.86 J/m² behind: valence offset −1.98 eV, conduction offset −0.92 eV, dipole −0.98 eV and work of separation 0.88 J/m², with a bare ionisation energy of 5.65 eV for SrSnO₃ and O–La nearest across (its joined cell's furthest atom, of S, moved 1.19 Å; less sure, for a field in a slab, states deep in a bare slab's gap and a rearranged bare slab)"], "bonding": "shortest distance across 1.97 Å (Sn–O, the film's atom first); contacts within 1.17 times their covalent radii and 0.7 Å of both atoms' shortest: Sn–O 1.9 per nm² at 1.97 Å, Sn–S 1.9 per nm² at 2.44–2.47 Å, O–La 10.5 per nm² at 2.46–3.16 Å", "structure": {"cell_A": [[5.927, 0.0, 0.0], [0.0, 17.728, 0.0], [0.0, 0.0, 53.76]], "symbols": "O La S S La O O La S S La O O La S S La O O La S S La O O La S S La O O La S S La O O La S S La O O La S S La O O La S S La O O La S S La O O La S S La O O La S S La O O La S S La O O La S S La O O La S S La O O La S S La O O La S S La O O La S S La O Sr Sr O O O O Sn Sn O O Sr Sr O O O O Sn Sn O O Sr Sr O O O O Sn Sn O O Sr Sr O O O O Sn Sn O O Sr Sr O O O O Sn Sn O O Sr Sr O O O O Sn Sn O O Sr Sr O O O O Sn Sn O O Sr Sr O O O O Sn Sn O O Sr Sr O O O O Sn Sn O O Sr Sr O O O O Sn Sn O O Sr Sr O O O O Sn Sn O O Sr Sr O O O O Sn Sn O O Sr Sr O O O O Sn Sn O O Sr Sr O O O O Sn Sn O O Sr Sr O O O O Sn Sn O O", "substrate_atoms": 108, "positions_from_the_learned_potential_A": [[1.78, 4.88, 7.43], [0.29, 3.35, 7.83], [4.67, 0.84, 7.33], [3.1, 9.41, 8.86], [2.88, 5.38, 9.22], [1.63, 3.46, 9.72], [4.57, 3.62, 9.45], [3.19, 1.59, 9.88], [0.79, 7.49, 10.1], [5.17, 6.52, 11.17], [0.09, 3.4, 11.5], [1.58, 1.47, 11.73], [4.52, 1.61, 11.81], [2.97, 8.54, 12.08], [2.23, 5.52, 12.3], [3.7, 4.49, 13.41], [2.96, 1.43, 13.64], [4.41, 8.43, 13.96], [1.45, 8.43, 13.96], [5.93, 6.57, 14.27], [0.74, 3.5, 14.51], [5.19, 2.51, 15.61], [2.96, 8.31, 15.85], [4.48, 6.45, 16.16], [1.51, 6.45, 16.16], [2.96, 4.59, 16.48], [2.22, 1.52, 16.71], [3.7, 0.53, 17.81], [5.93, 6.34, 18.05], [4.41, 4.47, 18.36], [1.45, 4.47, 18.36], [5.93, 2.61, 18.68], [3.7, 8.41, 18.92], [2.22, 7.42, 20.02], [2.96, 4.36, 20.25], [4.48, 2.49, 20.57], [1.51, 2.49, 20.57], [2.96, 0.63, 20.88], [5.19, 6.43, 21.12], [0.74, 5.45, 22.26], [0.01, 2.38, 22.48], [4.44, 0.47, 22.75], [1.48, 0.51, 22.76], [2.98, 7.51, 23.12], [3.71, 4.51, 23.28], [2.23, 3.48, 24.34], [3.05, 0.31, 24.62], [1.54, 7.46, 24.98], [4.59, 7.42, 24.98], [5.9, 5.5, 25.46], [5.03, 2.47, 25.46], [0.75, 1.48, 26.22], [3.03, 7.46, 26.84], [3.87, 5.22, 26.7], [4.74, 13.74, 7.43], [3.26, 12.21, 7.83], [1.7, 9.71, 7.33], [0.14, 0.54, 8.86], [5.84, 14.24, 9.22], [4.6, 12.33, 9.72], [1.6, 12.49, 9.45], [0.23, 10.46, 9.88], [3.75, 16.35, 10.1], [2.21, 15.38, 11.17], [3.06, 12.27, 11.5], [4.54, 10.33, 11.73], [1.56, 10.48, 11.81], [0.01, 17.4, 12.08], [5.19, 14.38, 12.3], [0.74, 13.36, 13.41], [5.93, 10.29, 13.64], [1.45, 17.29, 13.96], [4.41, 17.29, 13.96], [2.96, 15.43, 14.27], [3.7, 12.37, 14.51], [2.22, 11.38, 15.61], [5.93, 17.18, 15.85], [1.51, 15.31, 16.16], [4.48, 15.31, 16.16], [5.93, 13.45, 16.48], [5.19, 10.39, 16.71], [0.74, 9.4, 17.81], [2.96, 15.2, 18.05], [1.45, 13.34, 18.36], [4.41, 13.34, 18.36], [2.96, 11.47, 18.68], [0.74, 17.27, 18.92], [5.19, 16.28, 20.02], [5.93, 13.22, 20.25], [1.51, 11.36, 20.57], [4.48, 11.36, 20.57], [5.93, 9.49, 20.88], [2.22, 15.29, 21.12], [3.69, 14.3, 22.24], [2.96, 11.29, 22.48], [1.46, 9.39, 22.77], [4.44, 9.4, 22.79], [0.05, 16.31, 23.0], [0.65, 13.32, 23.25], [5.1, 12.42, 24.42], [0.04, 9.33, 24.62], [4.7, 16.16, 24.96], [1.65, 16.08, 24.7], [3.08, 14.49, 25.6], [1.94, 11.57, 25.36], [3.48, 10.48, 26.19], [0.3, 16.34, 26.73], [1.35, 14.31, 27.35], [3.11, 13.68, 46.19], [0.15, 10.46, 46.19], [0.53, 13.93, 46.42], [3.49, 16.12, 46.43], [4.62, 12.27, 44.71], [1.65, 11.86, 44.71], [0.37, 13.53, 44.46], [3.33, 16.51, 44.46], [2.05, 14.83, 44.14], [5.02, 15.21, 44.14], [3.53, 13.57, 42.44], [0.57, 16.47, 42.44], [0.26, 13.1, 42.48], [3.24, 11.04, 42.48], [5.0, 15.19, 40.79], [2.03, 14.85, 40.8], [3.35, 16.5, 40.5], [0.39, 13.54, 40.5], [1.7, 11.9, 40.22], [4.67, 12.23, 40.21], [3.18, 13.51, 38.52], [0.22, 10.61, 38.52], [0.5, 13.98, 38.52], [3.44, 16.06, 38.52], [4.67, 12.23, 36.84], [1.7, 11.9, 36.83], [0.39, 13.54, 36.54], [3.35, 16.5, 36.54], [2.03, 14.85, 36.25], [5.0, 15.19, 36.26], [3.52, 13.57, 34.57], [0.55, 16.47, 34.56], [0.27, 13.1, 34.56], [3.26, 11.02, 34.57], [5.0, 15.17, 32.82], [2.01, 14.87, 32.81], [3.39, 16.49, 32.58], [0.39, 13.54, 32.56], [1.71, 11.93, 32.26], [4.68, 12.23, 32.24], [3.16, 13.45, 30.58], [0.2, 10.56, 30.65], [0.49, 14.04, 30.48], [3.35, 15.97, 30.54], [4.66, 12.03, 29.0], [1.68, 11.91, 29.04], [0.18, 13.33, 28.6], [3.51, 16.71, 28.68], [2.81, 16.71, 26.86], [4.65, 14.91, 28.08], [3.11, 7.77, 46.19], [0.15, 4.55, 46.19], [0.53, 8.02, 46.42], [3.49, 10.21, 46.43], [4.62, 6.36, 44.71], [1.65, 5.95, 44.71], [0.37, 7.62, 44.46], [3.33, 10.6, 44.46], [2.05, 8.92, 44.14], [5.02, 9.3, 44.14], [3.53, 7.66, 42.44], [0.57, 10.56, 42.44], [0.26, 7.19, 42.48], [3.24, 5.13, 42.48], [5.0, 9.28, 40.79], [2.03, 8.94, 40.8], [3.35, 10.59, 40.5], [0.39, 7.63, 40.5], [1.7, 5.99, 40.22], [4.67, 6.32, 40.21], [3.18, 7.6, 38.52], [0.22, 4.7, 38.52], [0.5, 8.07, 38.52], [3.44, 10.15, 38.52], [4.67, 6.32, 36.84], [1.7, 5.99, 36.83], [0.39, 7.63, 36.54], [3.35, 10.59, 36.54], [2.03, 8.94, 36.25], [5.0, 9.28, 36.26], [3.52, 7.66, 34.57], [0.55, 10.56, 34.56], [0.27, 7.2, 34.56], [3.26, 5.11, 34.57], [4.96, 9.26, 32.84], [1.98, 8.98, 32.85], [3.34, 10.6, 32.59], [0.36, 7.61, 32.62], [1.69, 6.03, 32.34], [4.66, 6.34, 32.35], [3.14, 7.63, 30.79], [0.48, 4.54, 30.61], [0.47, 7.95, 30.62], [3.45, 10.12, 30.59], [4.39, 6.39, 29.05], [0.98, 6.31, 27.6], [0.09, 7.69, 28.69], [3.16, 10.55, 28.63], [1.84, 8.88, 28.49], [4.69, 9.05, 28.16], [3.11, 1.86, 46.19], [0.15, 16.37, 46.19], [0.53, 2.11, 46.42], [3.49, 4.3, 46.43], [4.62, 0.46, 44.71], [1.65, 0.04, 44.71], [0.37, 1.71, 44.46], [3.33, 4.69, 44.46], [2.05, 3.01, 44.14], [5.02, 3.39, 44.14], [3.53, 1.75, 42.44], [0.57, 4.65, 42.44], [0.26, 1.28, 42.48], [3.24, 16.94, 42.48], [5.0, 3.37, 40.79], [2.03, 3.03, 40.8], [3.35, 4.68, 40.5], [0.39, 1.72, 40.5], [1.7, 0.08, 40.22], [4.67, 0.41, 40.21], [3.18, 1.69, 38.52], [0.22, 16.52, 38.52], [0.5, 2.16, 38.52], [3.44, 4.24, 38.52], [4.67, 0.41, 36.84], [1.7, 0.08, 36.83], [0.39, 1.72, 36.54], [3.35, 4.68, 36.54], [2.03, 3.03, 36.25], [5.0, 3.37, 36.26], [3.52, 1.75, 34.57], [0.55, 4.66, 34.56], [0.27, 1.29, 34.56], [3.26, 16.93, 34.57], [4.97, 3.33, 32.73], [2.03, 3.08, 32.89], [3.37, 4.72, 32.59], [0.45, 1.71, 32.62], [1.81, 0.1, 32.4], [4.76, 0.34, 32.23], [3.34, 1.9, 30.71], [0.45, 16.58, 30.76], [0.65, 2.06, 30.68], [3.16, 4.47, 30.59], [5.24, 0.03, 28.77], [2.04, 0.33, 29.16], [0.61, 1.79, 28.68], [3.58, 4.48, 28.53], [1.89, 3.4, 28.57], [4.95, 3.08, 28.9]], "relaxed_positions_A": [[1.78, 4.88, 7.43], [0.29, 3.35, 7.83], [4.67, 0.84, 7.33], [3.1, 9.41, 8.86], [2.88, 5.38, 9.22], [1.63, 3.46, 9.72], [4.57, 3.62, 9.45], [3.19, 1.59, 9.88], [0.79, 7.49, 10.1], [5.17, 6.52, 11.17], [0.09, 3.4, 11.5], [1.58, 1.47, 11.73], [4.52, 1.61, 11.81], [2.97, 8.54, 12.08], [2.23, 5.52, 12.3], [3.7, 4.49, 13.41], [2.96, 1.43, 13.64], [4.41, 8.43, 13.96], [1.45, 8.43, 13.96], [5.93, 6.57, 14.27], [0.74, 3.5, 14.51], [5.19, 2.51, 15.61], [2.96, 8.31, 15.85], [4.48, 6.45, 16.16], [1.51, 6.45, 16.16], [2.96, 4.59, 16.48], [2.22, 1.52, 16.71], [3.7, 0.53, 17.81], [5.93, 6.34, 18.05], [4.41, 4.47, 18.36], [1.45, 4.47, 18.36], [5.93, 2.61, 18.68], [3.7, 8.41, 18.92], [2.22, 7.42, 20.02], [2.96, 4.36, 20.25], [4.48, 2.49, 20.57], [1.51, 2.49, 20.57], [2.96, 0.63, 20.88], [5.19, 6.43, 21.12], [0.72, 5.47, 22.28], [0.01, 2.39, 22.47], [4.44, 0.49, 22.76], [1.48, 0.52, 22.77], [2.99, 7.51, 23.1], [3.7, 4.51, 23.31], [2.22, 3.49, 24.4], [3.04, 0.34, 24.62], [1.54, 7.47, 25.02], [4.59, 7.43, 25.0], [5.9, 5.52, 25.41], [5.0, 2.48, 25.53], [0.73, 1.47, 26.25], [3.03, 7.44, 26.83], [3.9, 5.24, 26.74], [4.74, 13.74, 7.43], [3.26, 12.21, 7.83], [1.7, 9.71, 7.33], [0.14, 0.54, 8.86], [5.84, 14.24, 9.22], [4.6, 12.33, 9.72], [1.6, 12.49, 9.45], [0.23, 10.46, 9.88], [3.75, 16.35, 10.1], [2.21, 15.38, 11.17], [3.06, 12.27, 11.5], [4.54, 10.33, 11.73], [1.56, 10.48, 11.81], [0.01, 17.4, 12.08], [5.19, 14.38, 12.3], [0.74, 13.36, 13.41], [5.93, 10.29, 13.64], [1.45, 17.29, 13.96], [4.41, 17.29, 13.96], [2.96, 15.43, 14.27], [3.7, 12.37, 14.51], [2.22, 11.38, 15.61], [5.93, 17.18, 15.85], [1.51, 15.31, 16.16], [4.48, 15.31, 16.16], [5.93, 13.45, 16.48], [5.19, 10.39, 16.71], [0.74, 9.4, 17.81], [2.96, 15.2, 18.05], [1.45, 13.34, 18.36], [4.41, 13.34, 18.36], [2.96, 11.47, 18.68], [0.74, 17.27, 18.92], [5.19, 16.28, 20.02], [5.93, 13.22, 20.25], [1.51, 11.36, 20.57], [4.48, 11.36, 20.57], [5.93, 9.49, 20.88], [2.22, 15.29, 21.12], [3.67, 14.31, 22.28], [2.96, 11.3, 22.46], [1.46, 9.39, 22.78], [4.44, 9.41, 22.8], [0.04, 16.33, 22.99], [0.67, 13.33, 23.27], [5.11, 12.44, 24.45], [0.04, 9.35, 24.61], [4.67, 16.17, 24.98], [1.6, 16.1, 24.73], [3.04, 14.51, 25.52], [1.96, 11.56, 25.42], [3.5, 10.47, 26.23], [0.27, 16.34, 26.74], [1.38, 14.34, 27.43], [3.1, 13.67, 46.2], [0.14, 10.44, 46.2], [0.52, 13.92, 46.43], [3.49, 16.1, 46.43], [4.62, 12.26, 44.72], [1.65, 11.85, 44.72], [0.36, 13.52, 44.47], [3.33, 16.5, 44.47], [2.05, 14.82, 44.15], [5.02, 15.2, 44.15], [3.53, 13.56, 42.44], [0.57, 16.46, 42.44], [0.26, 13.09, 42.49], [3.23, 11.02, 42.48], [5.0, 15.18, 40.79], [2.03, 14.84, 40.8], [3.35, 16.49, 40.51], [0.39, 13.53, 40.51], [1.7, 11.89, 40.23], [4.67, 12.22, 40.22], [3.18, 13.5, 38.53], [0.22, 10.6, 38.53], [0.5, 13.97, 38.53], [3.44, 16.05, 38.53], [4.67, 12.22, 36.84], [1.7, 11.89, 36.84], [0.39, 13.53, 36.55], [3.35, 16.48, 36.55], [2.03, 14.84, 36.26], [5.0, 15.18, 36.27], [3.52, 13.56, 34.57], [0.55, 16.46, 34.57], [0.27, 13.09, 34.57], [3.26, 11.01, 34.57], [4.99, 15.16, 32.86], [2.0, 14.86, 32.86], [3.39, 16.48, 32.58], [0.39, 13.53, 32.56], [1.71, 11.91, 32.28], [4.68, 12.22, 32.27], [3.17, 13.44, 30.57], [0.21, 10.53, 30.64], [0.5, 14.02, 30.52], [3.32, 15.96, 30.57], [4.68, 12.01, 29.03], [1.69, 11.9, 29.07], [0.19, 13.32, 28.61], [3.48, 16.68, 28.7], [2.81, 16.7, 26.88], [4.67, 14.92, 28.19], [3.1, 7.76, 46.2], [0.14, 4.54, 46.2], [0.52, 8.01, 46.43], [3.49, 10.2, 46.43], [4.62, 6.35, 44.72], [1.65, 5.94, 44.72], [0.36, 7.61, 44.47], [3.33, 10.59, 44.47], [2.05, 8.91, 44.15], [5.02, 9.29, 44.15], [3.53, 7.65, 42.44], [0.57, 10.55, 42.44], [0.26, 7.18, 42.49], [3.23, 5.11, 42.48], [5.0, 9.27, 40.79], [2.03, 8.93, 40.8], [3.35, 10.58, 40.51], [0.39, 7.62, 40.51], [1.7, 5.98, 40.23], [4.67, 6.31, 40.22], [3.18, 7.59, 38.53], [0.22, 4.69, 38.53], [0.5, 8.06, 38.53], [3.44, 10.14, 38.53], [4.67, 6.31, 36.84], [1.7, 5.98, 36.84], [0.39, 7.62, 36.55], [3.35, 10.58, 36.55], [2.03, 8.93, 36.26], [5.0, 9.27, 36.27], [3.52, 7.65, 34.57], [0.55, 10.55, 34.57], [0.27, 7.18, 34.57], [3.26, 5.1, 34.57], [4.97, 9.25, 32.86], [1.99, 8.97, 32.88], [3.34, 10.59, 32.59], [0.36, 7.6, 32.63], [1.68, 6.02, 32.38], [4.64, 6.34, 32.39], [3.16, 7.62, 30.77], [0.47, 4.58, 30.55], [0.48, 7.93, 30.65], [3.45, 10.11, 30.62], [4.48, 6.3, 29.14], [1.04, 6.26, 27.67], [0.1, 7.64, 28.71], [3.16, 10.53, 28.65], [1.82, 8.87, 28.54], [4.67, 9.0, 28.26], [3.1, 1.85, 46.2], [0.14, 16.35, 46.2], [0.52, 2.1, 46.43], [3.49, 4.29, 46.43], [4.62, 0.44, 44.72], [1.65, 0.03, 44.72], [0.36, 1.7, 44.47], [3.33, 4.68, 44.47], [2.05, 3.0, 44.15], [5.02, 3.38, 44.15], [3.53, 1.74, 42.44], [0.57, 4.64, 42.44], [0.26, 1.27, 42.49], [3.23, 16.93, 42.48], [5.0, 3.36, 40.79], [2.03, 3.02, 40.8], [3.35, 4.67, 40.51], [0.39, 1.71, 40.51], [1.7, 0.07, 40.23], [4.67, 0.4, 40.22], [3.18, 1.68, 38.53], [0.22, 16.51, 38.53], [0.5, 2.15, 38.53], [3.44, 4.23, 38.53], [4.67, 0.4, 36.84], [1.7, 0.07, 36.84], [0.39, 1.71, 36.55], [3.35, 4.67, 36.55], [2.03, 3.02, 36.26], [5.0, 3.36, 36.27], [3.52, 1.74, 34.57], [0.55, 4.64, 34.57], [0.27, 1.27, 34.57], [3.26, 16.92, 34.57], [4.96, 3.32, 32.76], [2.03, 3.07, 32.94], [3.36, 4.71, 32.59], [0.45, 1.71, 32.62], [1.8, 0.09, 32.42], [4.76, 0.33, 32.25], [3.34, 1.88, 30.69], [0.44, 16.56, 30.76], [0.67, 2.07, 30.7], [3.13, 4.47, 30.61], [5.17, 0.05, 28.84], [1.99, 0.27, 29.2], [0.59, 1.76, 28.7], [3.59, 4.46, 28.53], [1.93, 3.33, 28.6], [4.96, 3.08, 28.94]], "largest_force_eV_per_A": 0.054}, "notes_on_the_results": {"warnings": ["LaOS's bare levels, and so the dipole, are those of its partly filled plane, and may be far from a real surface's. So may the line-up, where the crystals hardly bond.", "The slab of SrSnO₃ carries a field, by which its levels are put 0.22 eV lower at the interface than in its middle. The values are less sure for that.", "Alone, the slab of SrSnO₃ has states deep in its gap, as a face that isn't fully reconstructed does. Its bare levels, the dipole and the work may therefore be far from a real surface's, and so may the line-up where the crystals hardly bond.", "The joined cell has rearranged, moving an atom of O in SrSnO₃ by 2.5 Å, and another search could end elsewhere.", "The crystals have begun to react or mix, and the values include that. These atoms have lost at least half of their shortest bonds to their own crystal, and are bonded to the other: 2 O of SrSnO₃ (from Sn to La).", "Alone, the slab of LaOS has rearranged, moving an atom of S by 1.2 Å. Its bare levels are that slab's, and the work is measured against it."]}, "run_times": ["structure search with the learned potential PET-MAD and D3 (258 atoms): 514 s on 16 vCPUs (Intel Xeon).", "r²SCAN+rVV10 potentials and edges of a bulk crystal in our DFT code, 2 runs (12 to 20 atoms): 8 to 15 s each on 16 vCPUs (AMD EPYC).", "HSE06 band edges of a bulk crystal in our DFT code (12 atoms): 12 s on 16 vCPUs (AMD EPYC).", "HSE06 band edges of a bulk crystal in our DFT code (20 atoms): 12 s on 60 vCPUs (AMD EPYC).", "r²SCAN+rVV10 relaxation of a slab in our DFT code, 2 runs (258 atoms): 732 to 762 s each on 60 vCPUs (AMD EPYC, Intel Xeon).", "r²SCAN+rVV10 single point of a slab in our DFT code, 2 runs (258 atoms): 215 to 279 s each on 60 vCPUs (AMD EPYC, Intel Xeon).", "r²SCAN+rVV10 relaxation of a slab in our DFT code, 3 runs (108 to 150 atoms): 176 to 305 s each on 16 vCPUs (AMD EPYC, Intel Xeon).", "r²SCAN+rVV10 single point of a slab in our DFT code, 3 runs (108 to 150 atoms): 108 to 160 s each on 16 vCPUs (AMD EPYC)."]}